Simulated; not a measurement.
{"formula": "Pb4GdSb3O13", "space_group": "R3m", "property": "band gap", "method": {"name": "HSE06, without phonons or spin–orbit coupling, but for the values that name the coupling", "program": "dft", "known_error": "In our tests on 31 oxides and halides of Zn, Cd, Ga, In, Ge, Sn or Sb, HSE06's gap was nearly always narrower than the measured one, by 0.55 eV on average."}, "notes": ["The least direct gap is taken within one spin.", "That is with the moments along c, and is only an estimate, since a magnet's band edges may be other states in the two methods.", "Coordinates of k are in the reciprocal axes of the conventional cell.", "The remaining notes are on the crystal's structure and ground state.", "r²SCAN can choose the wrong magnetic order, or give one to a crystal that really has none."], "caution": "The crystal's structure or ground state is in some doubt; see the notes after the results.", "values": {"band_gap_eV": 2.49, "gap_type": "indirect", "valence_top_at": "zone-boundary point k = (0, 0.5, 1)", "conduction_bottom_at": "Γ", "least_direct_gap_eV": 2.95, "least_direct_gap_at": "Γ", "band_gap_with_spin_orbit_eV": 2.36}, "structure": {"cell": {"a": 7.573, "c": 18.729}, "sites": [["Pb", "3a", 0, 0, 0], ["Pb", "9b", 0.1648, 0.8352, 0.83], ["Gd", "3a", 0, 0, 0.4983], ["Sb", "9b", 0.1672, 0.8328, 0.3317], ["O", "3a", 0, 0, 0.8781], ["O", "9b", 0.1309, 0.8691, 0.6789], ["O", "9b", 0.1512, 0.8488, 0.436], ["O", "9b", 0.1869, 0.8131, 0.2289], ["O", "9b", 0.2023, 0.7977, 0.9856]], "relaxed_in": "r²SCAN", "starting_structure": "a guess, made by putting other elements into another crystal's structure, and relaxing or resizing it with learned potentials"}, "ground_state": {"method": "r²SCAN", "program": "dft", "energy_above_hull_meV_per_atom": 0, "band_gap_eV": 1.84, "band_gap_with_spin_orbit_eV": 1.71, "magnetic_order": "ferromagnetic", "kind_of_order_is_decided_in_this_method": false}, "notes_on_the_results": {"notes": ["Both edges belong to the majority spin.", "The gap with spin–orbit coupling is HSE06's, less the 0.13 eV that the coupling takes from the gap in r²SCAN on this structure.", "The remaining notes are on the crystal's structure and ground state.", "The magnetic order is undecided, since the lowest states are too close to rank with confidence. The spins lie 7.6 Å or more apart and hardly couple, so they would be paramagnetic at all but the lowest temperatures."]}, "run_times": {"this_property": ["HSE06 single point with band energies (21 atoms, 3×3×3 k-mesh, bands at 3 k-points, spin-polarised): 79 s on 16 vCPUs (Intel Xeon)."]}}